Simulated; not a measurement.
{"property": "segregation of a dopant, solute or vacancy to a planar fault", "host": "InSb", "host_structure": "zinc-blende", "fault": "intrinsic stacking fault on (1 1 1)", "guest": "As on a site of Sb, neutral", "series": ["Guests on sites of Sb at the intrinsic stacking fault on (1 1 1) in zinc-blende InSb"], "definition": "A segregation energy is that of the cell with the guest at a site, less that with it at the reference, 8.1 Å from the fault's middle. A negative one means that the fault binds the guest. The record is for this charge alone, which needn't be the stable one.", "method": "r²SCAN in VASP 6.6.1, with plane waves and PAW, in a fixed periodic cell of 120 sites, in which the faults lie 19 Å apart and the guest 16.1 Å from its images. The learned potential PET-MAD, which knows no charge, relaxed 20 starts, with the guest or its neighbours pushed off each site. r²SCAN relaxed every atom, from each ideal site, shaken and without symmetry. It took the PAW files Sb_GW, In and As, and our own optimiser moved the atoms. Any Bader charges are critic2's, on VASP's grid, and any moments are within the PAW spheres. The plane waves had a cutoff of 350 eV, with Gaussian smearing of 0.01 eV, and energies are taken to zero width. The k-mesh was 2×2×1, shifted off Γ. Each final structure was run with and without spin, unless it had closed shells and a gap of over 0.4 eV, and the lower state kept. HSE06 and PBEsol repeated the main sites as single points on r²SCAN's structures, at 350 and 350 eV. The structures were scaled by 0.996 for PBEsol, which brings the pure host to that functional's own volume. HSE06 began from r²SCAN's spin, at the one k-point (¼, ¼, ¼) and with a coarser grid for the orbitals, and its energies add r²SCAN's change from those to its own mesh and grid. There is no spin–orbit coupling, and no vibration or temperature. Neighbours are listed out to 3.47 Å, or to 1.22 times the nearest one's distance if that is more. The clean fault's and the perfect crystal's values are from smaller cells, with their own meshes and cutoffs.", "known_errors": "No segregation energy has been checked against a measurement. Wider or longer cells moved ten guests' energies by 0.003 eV (3%) on average, and at most by 0.019. A search with about three times the starts, and harder shakes, changed one of 32 cases drawn at random by over 0.01 eV: an interstitial H, by 0.08. None of those guests had a lone pair. Any checks and tests that are quoted were made in another program, our DFT code, on like cells. On 33 cases in semiconductors, the two programs' segregation energies differed on average by 0.005 eV (2%) in r²SCAN and 0.004 (2%) in HSE06, and at most by 0.04 of 1.5 eV.", "segregation_energy_on_the_site_nearest_the_fault's_middle_eV": {"r2SCAN": 0.012, "HSE06": 0.009, "PBEsol": 0.011}, "agreement": "A method is within 0.01 of zero, so the sign is unsure. They span 0.003, or 28% of their mean size.", "lowest_site_near_the_fault": {"height_ang": -4.28, "segregation_energy_eV": {"r2SCAN": 0.007, "HSE06": 0.006, "PBEsol": 0.008}}, "sites": [{"height_ang": -0.48, "segregation_energy_eV": {"r2SCAN": 0.012, "HSE06": 0.009, "PBEsol": 0.011}, "r2SCAN": {"without_the_guest": {"stacking": "hexagonal", "neighbours_ang": "3 In at 2.844, 1 In at 2.855"}, "neighbours_ang": "3 In at 2.703, 1 In at 2.714", "move_off_the_site_ang": 0.01, "bader_charge_e": -0.7, "gap_on_a_mesh_that_misses_the_band_edges_eV": 1.21}}, {"height_ang": 3.33, "segregation_energy_eV": {"r2SCAN": 0.01, "HSE06": 0.008, "PBEsol": 0.009}, "r2SCAN": {"without_the_guest": {"stacking": "hexagonal", "neighbours_ang": "3 In at 2.843, 1 In at 2.854"}, "neighbours_ang": "3 In at 2.702, 1 In at 2.714", "move_off_the_site_ang": 0.0, "bader_charge_e": -0.7, "gap_on_a_mesh_that_misses_the_band_edges_eV": 1.2}}, {"height_ang": -4.28, "segregation_energy_eV": {"r2SCAN": 0.007, "HSE06": 0.006, "PBEsol": 0.008}, "r2SCAN": {"without_the_guest": {"stacking": "cubic", "neighbours_ang": "4 In at 2.843"}, "neighbours_ang": "4 In at 2.703", "move_off_the_site_ang": 0.0, "bader_charge_e": -0.7, "gap_on_a_mesh_that_misses_the_band_edges_eV": 1.21}}, {"height_ang": 7.12, "segregation_energy_eV": {"r2SCAN": 0.005}, "r2SCAN": {"without_the_guest": {"stacking": "cubic", "neighbours_ang": "4 In at 2.842"}, "neighbours_ang": "4 In at 2.703", "move_off_the_site_ang": 0.0, "bader_charge_e": -0.7, "gap_on_a_mesh_that_misses_the_band_edges_eV": 1.22}}, {"height_ang": -8.07, "role": "the reference", "stands_at_eV": 0.0, "r2SCAN": {"without_the_guest": {"stacking": "cubic", "neighbours_ang": "4 In at 2.842"}, "neighbours_ang": "4 In at 2.701", "move_off_the_site_ang": 0.0, "bader_charge_e": -0.7, "gap_on_a_mesh_that_misses_the_band_edges_eV": 1.22}}], "change_in_the_fault's_energy_for_each_percent_of_those_sites_mJ_per_m2": {"about": "It's an estimate for dilute guests spread at random, with no segregation. One part sums the energies on the 3 atomic planes of Sb nearest the fault, and is uncertain by about 0.1, from the reference alone. The other is from the clean fault's energies in our DFT code under biaxial strains of ±2%, as each per cent changes the lattice by −0.069%, taken as alike along all axes.", "r2SCAN": 0.0, "its_parts": {"from_the_sites": 0.3, "from_the_lattice": -0.2}}, "relaxation_volume_at_the_reference_from_the_cell's_pressure_r2SCAN_ang3": -14.8, "clean_fault_r2SCAN": {"energy_mJ_per_m2": 34.8, "expansion_along_the_normal_ang": 0.02, "volume_for_each_site_ang3": 35.42}, "perfect_crystal_r2SCAN": {"space_group": "F-43m (216)", "unstrained_cell_to_which_the_indices_refer": {"a_ang": 6.566, "b_ang": 6.566, "c_ang": 6.566, "alpha": 90.0, "beta": 90.0, "gamma": 90.0}, "bulk_modulus_at_fixed_shape_and_sites_GPa": 43, "unstrained_gap_on_its_own_denser_mesh_eV": 0.0}, "structures_r2SCAN": {"about": "The atoms are those nearest the guest, in Å from it, with z along the fault's normal.", "cell_ang": [[13.928, -8.041, 0.0], [0.0, 16.083, 0.0], [0.0, 0.0, 18.974]], "at_a_height_of_-0.48_ang": ["As 0.000 0.000 0.000", "In 2.205 1.277 0.900", "In -0.003 -2.547 0.901", "In -2.208 1.274 0.900", "In -0.002 0.001 -2.714", "Sb 2.302 -3.981 -0.005", "Sb 4.599 -0.002 -0.006", "Sb -2.305 -3.981 -0.006", "Sb -2.299 3.986 -0.006", "Sb 2.296 3.989 -0.006", "Sb -4.602 -0.003 -0.006", "Sb -2.298 1.328 3.767", "Sb 2.298 1.329 3.768", "Sb -0.001 -2.653 3.769", "Sb 2.299 1.330 -3.770", "Sb -0.002 -2.655 -3.769", "Sb -2.302 1.329 -3.771", "In 0.001 0.002 4.774"], "at_the_reference": ["As 0.000 0.000 0.000", "In -0.001 0.001 -2.699", "In -2.208 -1.273 0.894", "In 2.207 -1.275 0.896", "In -0.002 2.549 0.895", "Sb 2.299 1.328 -3.750", "Sb 0.000 -2.655 -3.749", "Sb -2.301 -1.328 3.749", "Sb -0.001 2.656 3.750", "Sb 2.299 -1.328 3.752", "Sb -2.300 1.328 -3.751", "Sb 2.300 3.985 -0.002", "Sb 4.601 0.001 -0.001", "Sb -2.301 -3.985 -0.002", "Sb 2.300 -3.986 -0.002", "Sb -4.604 0.001 -0.003", "Sb -2.303 3.986 -0.003"]}, "run_times": ["r²SCAN relaxation of the perfect crystal, in VASP (2 atoms): 174 s on 16 vCPUs (AMD EPYC).", "r²SCAN relaxation of a fault, with single points of it and of the perfect crystal, in VASP (10 atoms): 151 s on 32 vCPUs (Intel Xeon).", "a search of a guest's sites and forms on the learned potential PET-MAD (120 atoms): 80 s on 16 vCPUs (AMD EPYC).", "r²SCAN runs of the wide cell without a guest, in VASP, 2 runs (120 atoms): 390 to 1,441 s each on 32 vCPUs (AMD EPYC, Intel Xeon).", "r²SCAN relaxation and single point of a guest at one site, in VASP, 5 runs (120 atoms): 770 to 2,877 s each on 32 vCPUs (AMD EPYC, Intel Xeon).", "HSE06 single points on r²SCAN's structures, in VASP, 4 runs (120 atoms): 1,149 to 1,709 s each on 32 vCPUs (AMD EPYC).", "PBEsol search for the perfect crystal's volume, in VASP (2 atoms): 21 s on 16 vCPUs (Intel Xeon).", "PBEsol single points on r²SCAN's structures, in VASP, 4 runs (120 atoms): 167 to 346 s each on 32 vCPUs (AMD EPYC, Intel Xeon)."]}